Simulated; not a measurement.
{"material": "Pm-3m HfRu(110) on R-3m CaCN₂(01-12)", "family": "metals on semiconductors and insulators", "design": {"substrate": "CaCN2", "film": "HfRu", "fit": 1}, "method": "One abrupt interface between two stoichiometric slabs in vacuum, at 0 K, with the film strained to the substrate. Indices are on the axes of each space group's standard setting. Each crystal was relaxed beforehand in r²SCAN+rVV10 in VASP. The learned potential PET-MAD ranked its faces and endings, and with D3 chose the arrangement, and but for magnetic metals and some other magnets set the film's thinning and inner displacements and each slab's far face, which DFT holds as they are. r²SCAN+rVV10 in our DFT code (PAW, 480 eV, dipole correction) relaxed up to 6 Å on each side of the interface, and the same atoms of each slab alone, for up to three pairs of endings. The values are those of the pair with the highest work of separation less the cost of its two cuts, which is the potential's less what the bare slabs gain in DFT. Band edges are those of the unstrained bulk crystals in HSE06, plus any spin–orbit shift from r²SCAN in VASP, lined up by the atoms' potentials in each slab's middle, and followed to the interface along any field there.", "check_against_measurements": {"summary": "The barriers were compared with published measurements on 249 pairs, whatever face was measured and with a pair's two barriers related by its measured gap, and were 0.45 eV off for electrons and 0.53 for holes (root mean square), with the largest misses on wide gaps. Their differences between two substrates under one metal beat predicting none, though for electrons only narrowly without the gaps of over 5 eV, but those between two metals on one substrate didn't: they were 0.44 eV off against 0.38, though 70% of those measured at 0.2 eV or more had the right sign. The works were compared with those of 62 pairs, mostly from liquid drops on ceramics or glass and then raised by 28% (the median by which the solid metals' calculated surface energies exceed their liquids' measured surface tensions), and were 0.76 J/m² too high on average, most of all on nitrides, SiC and diamond, and their differences were worse than predicting none (1.04 against 0.54 J/m²). The dipole is unchecked. Where two metals' barriers were calculated to differ by 0.65 eV or more, the measured difference was typically a third of that, so a ranking of metals is the calculation's, and may not hold in real contacts. The 25 electron barriers that were calculated at 0.6 eV or less, with 1.5 eV or more for holes, were 0.5 eV too low on average. About a fifth of the library was added after this comparison: most of its magnets, ordered alloys and semimetals, every crystal of over 24 atoms, and those with Pr, Nd or a noble gas. Eleven electron barriers with those metals, seven of them Cr's, were then 0.77 eV off, or 0.43 without Cr on BN, which was 2.2 eV too low. Three more were stopped unfinished.", "properties": {"electron barrier": {"bar": "missed, with an error in a change of substrate of 0.63 eV, against a bar of 0.40 and 1.31 for predicting no change", "least_change_taken_as_resolved": "0.65 eV"}, "hole barrier": {"bar": "missed, with an error in a change of substrate of 0.80 eV, against a bar of 0.40 and 1.71 for predicting no change", "least_change_taken_as_resolved": "0.8 eV"}}, "failed": {"a barrier's change between two metals on one substrate": "an error of 0.44 eV, against a bar of 0.40 and 0.38 for predicting no change", "work of separation": "an error in a change of 1.04 J/m², against a bar of 0.45 and 0.54 for predicting no change"}}, "known_limit": "Against measurements of liquid metals on crystals with a gap, this method's works of separation did worse than predicting no change. They are those of ideal, clean faces, and can be many times the measured ones, above all on diamond, SiC and nitrides. Our DFT code often warns that a k-mesh, which is shifted off Γ, lacks the crystal's symmetry. For 107 bulk crystals with that warning, the HSE06 gaps were within 0.1 eV of VASP's. Its effect on the slabs is untested.", "warnings": ["Nothing tests how far the two crystals would react in time, or whether this interface could be grown. Other faces, endings or oxygen contents can give very different values."], "substrate": {"formula": "CaCN2", "space_group": "R-3m", "lattice_lengths_A": [3.667, 3.667, 14.834], "face": "(01-12)", "cells_in_the_ending": 1, "outer_planes_before_relaxing": "N, CaC at 0.5 Å, N at 1.0 Å, N at 2.9 Å", "on_the_relaxed_bare_face": "each element's outermost atom lies at a depth of 0.0 Å for N, 0.4 Å for C and 0.4 Å for Ca", "hse06_gap_eV": 4.85, "r2scan_rvv10_gap_without_spin_orbit_coupling_eV": 3.92, "spin_orbit_coupling_included": false, "bare_ionisation_energy_eV": 5.4, "bare_electron_affinity_eV": 0.55}, "film": {"formula": "HfRu", "space_group": "Pm-3m", "lattice_lengths_A": [3.219, 3.219, 3.219], "face": "(110)", "cells_in_the_ending": 1, "outer_planes_before_relaxing": "HfRu, HfRu at 2.3 Å", "on_the_relaxed_bare_face": "each element's outermost atom lies at a depth of 0.0 Å for Hf and 0.2 Å for Ru", "note": "The lattice lengths are the unstrained crystal's, and the bare levels the strained film's.", "bare_work_function_eV": 4.47}, "fit": "4 cells of HfRu(110) on 3 of CaCN₂(01-12), with [001] along [20-2-1], in 59.2 Å² and 132 atoms; the film is strained by +2.3% and −1.4% in the plane and −0.1% along its normal", "values": {"electron_barrier_eV": 1.71, "hole_barrier_eV": 3.15, "work_of_separation_J_per_m2": 1.15, "shortest_distance_across_A": 2.28, "interface_dipole_eV": 2.22}, "standard_errors": {}, "definitions": {"electron_barrier_eV": "The substrate's conduction edge less the Fermi level.", "hole_barrier_eV": "The Fermi level less the substrate's valence edge.", "work_of_separation_J_per_m2": "The energy to part the interface into two relaxed slabs, with the film still strained.", "shortest_distance_across_A": "The shortest distance between an atom of the substrate and one of the film.", "interface_dipole_eV": "How far joining raises the film's levels against the substrate's, from where a common vacuum level puts them."}, "search": ["the learned potential PET-MAD, with D3's dispersion, relaxed 32 placings, and has a work of separation of 1.43 J/m² for this one", "CaCN₂ ends, before relaxing and in one cell of its face, in N, CaC at 0.5 Å, N at 1.0 Å, N at 2.9 Å", "HfRu ends, before relaxing and in one cell of its face, in HfRu, HfRu at 2.3 Å"], "other_endings": [], "bonding": "shortest distance across 2.28 Å (Hf–N, the film's atom first); contacts within 1.17 times their covalent radii and 0.7 Å of both atoms' shortest: Hf–N 5.1 per nm² at 2.28–2.47 Å, Ru–N 3.4 per nm² at 2.38–2.42 Å, Ru–Ca 3.4 per nm² at 3.14–3.22 Å, Hf–Ca 5.1 per nm² at 3.24–3.62 Å", "structure": {"cell_A": [[3.667, 5.379, 0.0], [-7.334, 5.379, 0.0], [0.0, 0.0, 46.08]], "symbols": "N Ca C N N Ca C N N Ca C N N Ca C N N Ca C N N Ca C N N Ca C N N Ca C N N Ca C N N Ca C N N Ca C N N Ca C N N Ca C N N Ca C N N Ca C N N Ca C N N Ca C N N Ca C N N Ca C N N Ca C N N Ca C N Hf Ru Hf Ru Hf Ru Hf Ru Hf Ru Hf Ru Hf Ru Hf Ru Hf Ru Hf Ru Hf Ru Hf Ru Hf Ru Hf Ru Hf Ru Hf Ru Hf Ru Hf Ru Hf Ru Hf Ru Hf Ru Hf Ru Hf Ru Hf Ru", "substrate_atoms": 84, "positions_from_the_learned_potential_A": [[-1.83, 7.06, 6.94], [-3.66, 8.53, 7.38], [-1.83, 5.9, 7.31], [-5.5, 4.72, 7.7], [-3.67, 8.34, 9.78], [-5.5, 4.52, 10.2], [-3.67, 7.21, 10.24], [0.0, 6.07, 10.71], [-5.5, 4.2, 12.66], [-3.67, 5.76, 13.15], [-1.83, 8.45, 13.15], [-1.83, 7.32, 13.63], [-3.67, 5.45, 15.58], [-1.83, 7.01, 16.07], [-3.67, 9.7, 16.07], [-3.67, 3.19, 16.55], [-1.83, 6.7, 18.5], [-3.67, 8.26, 18.99], [-1.83, 5.57, 18.99], [-5.5, 4.44, 19.47], [-3.66, 7.96, 21.5], [-5.5, 4.17, 21.9], [-3.66, 6.85, 22.03], [-0.01, 5.74, 22.48], [-1.89, 9.09, 24.45], [-3.69, 5.43, 24.98], [-1.75, 8.07, 25.1], [-1.59, 6.98, 25.69], [-5.5, 7.06, 6.94], [0.0, 3.15, 7.38], [-5.5, 5.9, 7.31], [1.84, 4.72, 7.7], [-0.0, 2.97, 9.78], [1.84, 4.52, 10.2], [0.0, 1.83, 10.24], [-3.67, 6.07, 10.71], [1.83, 4.2, 12.66], [0.0, 0.38, 13.15], [1.83, 3.07, 13.15], [-5.5, 7.32, 13.63], [0.0, 0.07, 15.58], [-5.5, 7.01, 16.07], [-0.0, 4.32, 16.07], [-3.67, 8.57, 16.55], [-5.5, 6.7, 18.5], [0.0, 2.88, 18.99], [-5.5, 5.57, 18.99], [1.83, 4.44, 19.47], [-0.01, 2.64, 21.5], [1.86, 4.2, 21.81], [0.01, 1.52, 21.97], [-3.66, 5.74, 22.57], [1.93, 3.85, 24.22], [-0.04, 0.11, 24.79], [1.87, 2.76, 24.74], [-5.54, 7.01, 25.24], [-1.83, 1.68, 6.94], [-3.66, 3.15, 7.38], [1.84, 5.9, 7.31], [-1.83, 4.72, 7.7], [-3.67, 2.97, 9.78], [-1.83, 4.52, 10.2], [0.0, 7.21, 10.24], [0.0, 0.7, 10.71], [-1.83, 4.2, 12.66], [0.0, 5.76, 13.15], [-1.83, 3.07, 13.15], [-1.83, 1.94, 13.63], [0.0, 5.45, 15.58], [-1.83, 1.63, 16.07], [-3.67, 4.32, 16.07], [-0.0, 3.19, 16.55], [1.83, 6.7, 18.5], [-3.67, 2.88, 18.99], [1.83, 5.57, 18.99], [-1.83, 4.44, 19.47], [0.0, 7.99, 21.51], [-1.85, 4.2, 21.86], [-0.0, 6.87, 21.99], [0.01, 0.38, 22.45], [-1.86, 3.79, 24.5], [0.05, 5.24, 24.79], [-1.98, 2.73, 25.08], [-2.1, 1.64, 25.68], [-0.03, 2.93, 39.14], [-0.95, 5.61, 38.92], [-1.87, 4.28, 36.85], [0.88, 4.27, 36.81], [-0.04, 2.93, 34.53], [-0.95, 5.62, 34.53], [-1.87, 4.27, 32.25], [0.88, 4.27, 32.25], [0.0, 2.9, 29.93], [-0.98, 5.63, 29.95], [-1.84, 4.28, 27.81], [0.86, 4.28, 27.86], [-3.7, 5.62, 39.14], [-4.61, 8.3, 38.92], [-5.53, 6.97, 36.85], [-2.79, 6.96, 36.81], [-3.7, 5.62, 34.53], [-4.62, 8.31, 34.53], [-5.54, 6.96, 32.27], [-2.78, 6.96, 32.27], [-3.74, 5.64, 29.93], [-4.6, 8.29, 29.99], [-5.57, 6.96, 27.47], [-2.78, 7.01, 27.76], [1.8, 5.62, 39.14], [-2.78, 2.93, 38.92], [-0.03, 6.97, 36.85], [-0.95, 1.58, 36.81], [1.8, 5.62, 34.53], [-2.79, 2.93, 34.53], [-0.03, 6.96, 32.27], [-0.96, 1.58, 32.26], [1.75, 5.64, 29.93], [-2.76, 2.93, 29.95], [-0.04, 7.01, 27.48], [-0.95, 1.49, 27.75], [-1.87, 8.31, 39.14], [-6.45, 5.61, 38.92], [-3.7, 9.65, 36.85], [-4.62, 4.27, 36.81], [-1.87, 8.31, 34.53], [-6.45, 5.62, 34.53], [-3.71, 9.65, 32.25], [-4.62, 4.27, 32.26], [-1.82, 8.28, 29.96], [-6.48, 5.62, 29.99], [-3.7, 9.61, 27.85], [-4.6, 4.31, 27.87]], "relaxed_positions_A": [[-1.83, 7.06, 6.94], [-3.66, 8.53, 7.38], [-1.83, 5.9, 7.31], [-5.5, 4.72, 7.7], [-3.67, 8.34, 9.78], [-5.5, 4.52, 10.2], [-3.67, 7.21, 10.24], [0.0, 6.07, 10.71], [-5.5, 4.2, 12.66], [-3.67, 5.76, 13.15], [-1.83, 8.45, 13.15], [-1.83, 7.32, 13.63], [-3.67, 5.45, 15.58], [-1.83, 7.01, 16.07], [-3.67, 9.7, 16.07], [-3.67, 3.19, 16.55], [-1.83, 6.7, 18.5], [-3.67, 8.26, 18.99], [-1.83, 5.57, 18.99], [-5.5, 4.44, 19.47], [-3.67, 7.91, 21.41], [-5.5, 4.11, 21.94], [-3.68, 6.8, 21.95], [-0.0, 5.7, 22.42], [-1.89, 9.03, 24.32], [-3.72, 5.34, 24.97], [-1.76, 8.01, 24.98], [-1.62, 6.94, 25.61], [-5.5, 7.06, 6.94], [0.0, 3.15, 7.38], [-5.5, 5.9, 7.31], [1.84, 4.72, 7.7], [-0.0, 2.97, 9.78], [1.84, 4.52, 10.2], [0.0, 1.83, 10.24], [-3.67, 6.07, 10.71], [1.83, 4.2, 12.66], [0.0, 0.38, 13.15], [1.83, 3.07, 13.15], [-5.5, 7.32, 13.63], [0.0, 0.07, 15.58], [-5.5, 7.01, 16.07], [0.0, 4.32, 16.07], [-3.67, 8.57, 16.55], [-5.5, 6.7, 18.5], [0.0, 2.88, 18.99], [-5.5, 5.57, 18.99], [1.83, 4.44, 19.47], [-0.01, 2.6, 21.42], [1.85, 4.16, 21.84], [0.01, 1.47, 21.89], [-3.68, 5.69, 22.48], [1.93, 3.83, 24.17], [-0.03, 0.08, 24.8], [1.88, 2.72, 24.67], [-5.51, 6.97, 25.16], [-1.83, 1.68, 6.94], [-3.66, 3.15, 7.38], [1.84, 5.9, 7.31], [-1.83, 4.72, 7.7], [-3.67, 2.97, 9.78], [-1.83, 4.52, 10.2], [0.0, 7.21, 10.24], [0.0, 0.7, 10.71], [-1.83, 4.2, 12.66], [0.0, 5.76, 13.15], [-1.83, 3.07, 13.15], [-1.83, 1.94, 13.63], [0.0, 5.45, 15.58], [-1.83, 1.63, 16.07], [-3.67, 4.32, 16.07], [0.0, 3.19, 16.55], [1.83, 6.7, 18.5], [-3.67, 2.88, 18.99], [1.83, 5.57, 18.99], [-1.83, 4.44, 19.47], [0.01, 7.95, 21.43], [-1.85, 4.15, 21.92], [0.0, 6.82, 21.93], [0.01, 0.34, 22.38], [-1.85, 3.75, 24.37], [0.06, 5.21, 24.83], [-1.97, 2.71, 25.0], [-2.07, 1.64, 25.63], [-0.03, 2.97, 39.08], [-0.94, 5.65, 38.87], [-1.86, 4.32, 36.8], [0.89, 4.31, 36.75], [-0.03, 2.97, 34.47], [-0.95, 5.66, 34.47], [-1.86, 4.31, 32.19], [0.88, 4.32, 32.21], [0.0, 2.94, 29.89], [-0.96, 5.68, 29.94], [-1.84, 4.33, 27.78], [0.86, 4.32, 27.82], [-3.69, 5.66, 39.08], [-4.61, 8.34, 38.87], [-5.53, 7.01, 36.8], [-2.78, 7.0, 36.75], [-3.7, 5.66, 34.47], [-4.61, 8.35, 34.47], [-5.53, 7.0, 32.22], [-2.78, 7.0, 32.22], [-3.73, 5.69, 29.9], [-4.6, 8.32, 29.97], [-5.56, 7.0, 27.45], [-2.79, 7.09, 27.73], [1.81, 5.66, 39.08], [-2.77, 2.97, 38.87], [-0.03, 7.01, 36.8], [-0.95, 1.62, 36.75], [1.8, 5.66, 34.47], [-2.78, 2.97, 34.47], [-0.03, 7.0, 32.22], [-0.95, 1.63, 32.22], [1.76, 5.69, 29.9], [-2.76, 2.96, 29.93], [-0.05, 7.08, 27.47], [-0.92, 1.5, 27.7], [-1.86, 8.35, 39.08], [-6.44, 5.65, 38.87], [-3.69, 9.69, 36.8], [-4.61, 4.31, 36.75], [-1.86, 8.35, 34.47], [-6.45, 5.66, 34.47], [-3.7, 9.7, 32.2], [-4.61, 4.31, 32.21], [-1.83, 8.33, 29.93], [-6.47, 5.68, 29.96], [-3.69, 9.66, 27.82], [-4.59, 4.35, 27.83]], "largest_force_eV_per_A": 0.05}, "run_times": ["structure search with the learned potential PET-MAD and D3 (132 atoms): 257 s on 16 vCPUs (Intel Xeon).", "r²SCAN+rVV10 potentials and edges of a bulk crystal in our DFT code (4 atoms): 5 s on 16 vCPUs (AMD EPYC).", "HSE06 band edges of a bulk crystal in our DFT code (4 atoms): 8 s on 16 vCPUs (Intel Xeon).", "r²SCAN+rVV10 relaxation of a slab in our DFT code, 3 runs (48 to 132 atoms): 119 to 1,199 s each on 16 vCPUs (Intel Xeon).", "r²SCAN+rVV10 single point of a slab in our DFT code, 3 runs (48 to 132 atoms): 110 to 367 s each on 16 vCPUs (Intel Xeon)."]}